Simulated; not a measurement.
{"formula": "HfTa2Ir9", "space_group": "P4/mmm", "property": "orbital make-up of the electronic states", "method": {"name": "r²SCAN, with Löwdin's projections of the states", "program": "our DFT code", "known_error": "In our tests on 61 crystals, our DFT code and VASP agreed within 0.05 eV on a centre and 1 point on a share nine times in ten, but another choice of orbitals often changes a share by 10 to 60% of itself, and typically moves a centre by 0.1 eV, or by 0.3 for an early metal's d and 0.7 for a metal's p."}, "notes": ["Our DFT code projects the states on free atoms' orbitals, made orthogonal by Löwdin's method, and our own script averages over energy, so counts and shares are approximate.", "A shell's centre is the mean energy of the middle 80% of its filled states, over all its element's atoms, and its marks are the means around their 10% and 90% points. Its count includes its share of the bonds, so a formally empty shell has one too.", "Energies are from the Fermi level, and states are counted down to −12 eV, or −17 for Hf 5d and Ta 5d. A shell may have gaps between its marks, so its centre is a mean and needn't be a level. Weight in a distant band can pull a mark far out, and the centre too.", "Densities of states are of both spins, and are converged to about 5%, except beside narrow peaks and in dips. Those at the Fermi level are averaged over about 0.1 eV, so beside a steep edge they take in its tail.", "The rest of the states lies in shells that aren't named, such as most elements' outer s, or in no orbital, as between the atoms. Most metals' empty p shells aren't projected on, so their neighbours' counts and shares take in part of that weight.", "These states are calculated without spin–orbit coupling, which would split Hf 5d, Ir 5d and Ta 5d."], "values": {"filled_shells": {"Hf 5d": {"electrons_per_atom": 3.1, "centre_eV": -3.47, "lower_mark_eV": -6.3, "upper_mark_eV": -0.9}, "Ta 5d": {"electrons_per_atom": 3.9, "centre_eV": -3.74, "lower_mark_eV": -6.5, "upper_mark_eV": -1.1}, "Ir 5d": {"electrons_per_atom": 7.9, "centre_eV": -3.4, "lower_mark_eV": -6.0, "upper_mark_eV": -1.0}}, "states_at_the_fermi_level_per_eV_per_atom": 0.4, "mean_states_per_eV_per_atom_in_ranges_from_the_fermi_level": {"−1.5 to 0 eV": 0.92, "−0.3 to 0 eV": 0.5, "0 to 0.3 eV": 0.32, "0 to 1.5 eV": 0.37}, "shares_at_the_fermi_level_percent": {"Ir 5d": 78, "Ta 5d": 6, "Hf 5d": 3, "the rest": 14}, "states_at_the_fermi_level_per_eV_per_atom_of_its_element": {"Hf 5d": 0.12, "Ta 5d": 0.15, "Ir 5d": 0.41}}, "structure": {"cell": {"a": 3.911, "c": 11.746}, "sites": [["Hf", "1a", 0, 0, 0], ["Ta", "2g", 0, 0, 0.3326], ["Ir", "1c", 0.5, 0.5, 0], ["Ir", "2e", 0, 0.5, 0.5], ["Ir", "2h", 0.5, 0.5, 0.3352], ["Ir", "4i", 0, 0.5, 0.1716]], "relaxed_in": "r²SCAN", "starting_structure": "a guess, made by putting other elements into another crystal's structure, and relaxing or resizing it with learned potentials"}, "ground_state": {"method": "r²SCAN", "program": "our DFT code", "energy_above_hull_meV_per_atom": 0, "magnetic_order": "none"}, "notes_on_the_results": {"notes": ["Within 1.5 eV of the Fermi level the density of states, per eV and atom and averaged over about 0.1 eV, is highest (1.35) at −1.35 eV. Within 1.5 eV of the Fermi level it is lowest (0.29) at the upper end of that range."]}, "run_times": {"this_property": ["Our DFT code, r²SCAN single point with density of states (12 atoms, 243 k-points, 1,734-point k-mesh for the density of states): 23 s on 16 vCPUs (AMD EPYC)."]}}